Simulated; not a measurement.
{"formula": "Lu2PoO2", "space_group": "I4/mmm", "property": "effective masses", "method": {"name": "r²SCAN without spin–orbit coupling or phonons, as the bare bands' conductivity masses, averaged over each edge's carriers at 300 K", "program": "The DFT code and BoltzTraP2 26.3.1", "known_error": "In our tests against HSE06 with spin–orbit coupling, r²SCAN's mean masses were 8% off for the electrons of 12 semiconductors and 13% off for the holes of nine, which were mostly too light."}, "notes": ["A carrier's mass is the harmonic mean over directions.", "The distance to the next band is the least at one k-point, among the states within 0.1 eV of the edge.", "Spin–orbit coupling on its heavy atoms can change the masses markedly.", "r²SCAN puts lutetium's filled 4f level too high, so it may form the valence top here or mix into it, where a real crystal's doesn't.", "Values are capped at 50 mₑ. A heavier mass is only rough, and the interpolation's noise can make it far too light.", "Coordinates of k are in the reciprocal axes of the conventional cell.", "The remaining notes are on the crystal's structure and ground state.", "Nearly all the compounds of Po from which the hull is built are copies of like elements' compounds, so a missing competing phase is likelier than usual.", "With spin–orbit coupling a gap in r²SCAN is usually too narrow, so it needn't be nearer the real one than the gap without."], "caution": "Some of these results are doubtful; see the notes after them.", "structure": {"cell": {"a": 3.887, "c": 12.398}, "sites": [["Lu", "4e", 0, 0, 0.3338], ["Po", "2a", 0, 0, 0], ["O", "4d", 0, 0.5, 0.25]], "relaxed_in": "r²SCAN", "starting_structure": "a guess, made by putting other elements into another crystal's structure, with its cell estimated from like compounds, by learned potentials and a fit to DFT's volumes"}, "values": {"electron_mass_mₑ": 1.0, "electron_masses_by_direction_mₑ": {"in the ab plane": 0.68, "along c": "over 50"}, "electron_density_of_states_mass_mₑ": 2.8, "effective_density_of_conduction_states_at_300_K_per_cm3": 1.2e+20, "conduction_bottom_at": "zone-boundary point k = (0.5, 0.5, 0)", "distance_to_the_next_conduction_band_eV": 1.67, "hole_mass_mₑ": 0.34, "hole_masses_by_direction_mₑ": {"in the ab plane": 0.23, "along c": 13}, "hole_density_of_states_mass_mₑ": 2.6, "effective_density_of_valence_states_at_300_K_per_cm3": 1.1e+20, "valence_top_at": "near k = (0.47, 0, 0.07)", "distance_to_the_next_valence_band_eV": 2.04}, "ground_state": {"method": "r²SCAN", "program": "dft", "energy_above_hull_meV_per_atom": 0, "magnetic_order": "none"}, "notes_on_the_results": {"notes": ["Electrons, whose edge lies at the zone-boundary point k = (0.5, 0.5, 0): 0.68 mₑ in the ab plane and 1400 along c, with a harmonic mean of 1.02. Their density-of-states mass, with all bands and valleys, is 2.83 mₑ. At the edge's own wavevector, the next band lies 1.74 eV higher. Among the states within 0.1 eV of the edge, that vertical distance falls to about 1.67 eV.", "With spin–orbit coupling the valence top is at Γ, so the holes' masses may differ from these.", "The remaining notes are on the crystal's structure and ground state.", "Spin–orbit coupling narrows the gap in r²SCAN little, if at all. In our tests on such compounds of Pb, Bi or Po, that gap was typically 20 to 30% narrower than HSE06's, which may itself be too wide."]}, "run_times": {"this_property": ["r²SCAN single point with band energies, 7 runs (5 atoms, 243 k-points): from 13 s (bands at 2 k-points) to 44 s (bands at 320 k-points) on 4 vCPUs (Intel Xeon), summing to 3.5 min.", "BoltzTraP2, band interpolation and Boltzmann transport (5 atoms, 2 bands, 753 irreducible k-points): 43 s on 4 vCPUs (AMD EPYC).", "Together these used 17 vCPU-minutes."]}}